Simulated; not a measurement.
{"material": "R3m GeTe(11-20) on P-4m2 InGaAs₂(100) [zincblende (110)]", "family": "junctions of semiconductors and insulators", "design": {"substrate": "InGaAs2", "film": "GeTe", "fit": 1}, "method": "One abrupt interface between two stoichiometric slabs in vacuum, at 0 K, with the film strained to the substrate. Indices are on the axes of each space group's standard setting. Each crystal was relaxed beforehand in r²SCAN+rVV10 in VASP. The learned potential PET-MAD ranked its faces and endings, and with D3 chose the arrangement, and but for magnetic metals and some other magnets set the film's thinning and inner displacements and each slab's far face, which DFT holds as they are. r²SCAN+rVV10 in our DFT code (PAW, 480 eV, dipole correction) relaxed up to 6 Å on each side of the interface, and the same atoms of each slab alone, for up to three pairs of endings. The values are those of the pair with the highest work of separation less the cost of its two cuts, which is the potential's less what the bare slabs gain in DFT. Band edges are those of the unstrained bulk crystals in HSE06, plus any spin–orbit shift, lined up by the atoms' potentials in each slab's middle, and followed to the interface along any field there. The spin–orbit shifts of GeTe are HSE06's own, on that build. They're how far the whole zone's edges move, against the mean potential, when the coupling is turned on. The spin–orbit shifts of InGaAs₂ are from r²SCAN in VASP.", "check_against_measurements": {"summary": "The valence offsets were compared with published measurements on 103 pairs, whatever face was measured, and the conduction offsets on 40, many of them derived from measured gaps. They were 0.91 and 0.93 eV off (root mean square). Half of the valence offsets were within 0.38 eV, but 19 missed by over 1 eV, and the worst by 3.9 eV. Sorted afterwards, those with a face that is said to be made neutral by a partly filled plane, or with a warning of a field, did no better than predicting no change, and those with a gap of over 6 eV were about 1.2 eV off. The work and the dipole are unchecked. About a fifth of the library was added after this comparison: most of its magnets, ordered alloys and semimetals, every crystal of over 24 atoms, and those with Pr, Nd or a noble gas.", "properties": {"valence offset": {"bar": "missed, with a mean error in a change of 0.92 eV, against a bar of 0.35 and 1.76 for predicting no change", "least_change_taken_as_resolved": "0.95 eV"}, "conduction offset": {"bar": "missed, with a mean error in a change of 0.70 eV, against a bar of 0.35 and 1.42 for predicting no change", "least_change_taken_as_resolved": "0.95 eV"}}}, "known_limit": "Our DFT code often warns that a k-mesh, which is shifted off Γ, lacks the crystal's symmetry. For 107 bulk crystals with that warning, the HSE06 gaps were within 0.1 eV of VASP's. Its effect on the slabs is untested.", "warnings": ["Under this face, InGaAs₂'s ordered cell has planes with unlike shares of In and Ga, where a random alloy's are alike. So its bare levels and the values belong to this ordering and ending, and needn't be the alloy's.", "InGaAs₂ is a small ordered cell, which stands for a crystal whose mixed atoms are usually disordered. Its gap and band edges may differ from a random one's by a few tenths of an eV.", "Nothing tests how far the two crystals would react in time, or whether this interface could be grown. Other faces, endings or oxygen contents can give very different values."], "caution": "Some of these results are doubtful; see the notes after them.", "substrate": {"formula": "InGaAs2", "space_group": "P-4m2", "lattice_lengths_A": [4.129, 4.129, 5.929], "face": "(100)", "cells_in_the_ending": 1, "outer_planes_before_relaxing": "InAs, GaAs at 2.1 Å", "on_the_relaxed_bare_face": "each element's outermost atom lies at a depth of 0.0 Å for As, 0.6 Å for In and 2.2 Å for Ga", "hse06_gap_eV": 0.56, "r2scan_rvv10_gap_without_spin_orbit_coupling_eV": 0.33, "spin_orbit_coupling_included": true, "bare_ionisation_energy_eV": 4.94, "bare_electron_affinity_eV": 4.38}, "film": {"formula": "GeTe", "space_group": "R3m", "lattice_lengths_A": [4.177, 4.177, 10.751], "face": "(11-20)", "cells_in_the_ending": 1, "outer_planes_before_relaxing": "GeTe, GeTe at 2.1 Å", "on_the_relaxed_bare_face": "each element's outermost atom lies at a depth of 0.0 Å for Te and 0.3 Å for Ge", "note": "The lattice lengths are the unstrained crystal's, and the bare levels the strained film's.", "hse06_gap_eV": 0.6, "r2scan_rvv10_gap_without_spin_orbit_coupling_eV": 0.55, "spin_orbit_coupling_included": true, "bare_ionisation_energy_eV": 4.58, "bare_electron_affinity_eV": 3.98}, "fit": "3 cells of GeTe(11-20) on 3 of InGaAs₂(100), with [1-102] along [011], in 73.4 Å² and 138 atoms; the film is strained by −1.0% and −4.6% in the plane and +1.4% along its normal", "values": {"valence_offset_eV": 0.71, "conduction_offset_eV": 0.75, "work_of_separation_J_per_m2": 0.55, "shortest_distance_across_A": 2.54, "interface_dipole_eV": 0.34, "alignment": "a broken gap (type III), with the lower conduction edge in InGaAs₂ and the higher valence edge in GeTe"}, "standard_errors": {"valence_offset_eV": 0.2, "conduction_offset_eV": 0.2, "interface_dipole_eV": 0.2}, "definitions": {"valence_offset_eV": "The film's valence edge less the substrate's.", "conduction_offset_eV": "The film's conduction edge less the substrate's.", "work_of_separation_J_per_m2": "The energy to part the interface into two relaxed slabs, with the film still strained.", "shortest_distance_across_A": "The shortest distance between an atom of the substrate and one of the film.", "interface_dipole_eV": "How far joining raises the film's levels against the substrate's, from where a common vacuum level puts them.", "standard_errors": "Rough allowances for tied endings, a field in a slab, charge in r²SCAN's bands or a semimetal's gap on the k-mesh. They aren't statistical, and leave out the method's own error."}, "search": ["the learned potential PET-MAD, with D3's dispersion, relaxed 32 placings of 2 pairs of endings, and has a work of separation of 0.57 J/m² for this one", "InGaAs₂ ends, before relaxing and in one cell of its face, in InAs, GaAs at 2.1 Å", "GeTe ends, before relaxing and in one cell of its face, in GeTe, GeTe at 2.1 Å", "InGaAs₂'s indices are on its ordered cell's axes, and its (100) is the (110) face of its parent zincblende"], "other_endings": ["in the same DFT with InGaAs₂ ending in GaAs, InAs at 2.1 Å, which ranks 0.02 J/m² behind: valence offset +0.67 eV, conduction offset +0.71 eV, dipole +0.07 eV and work of separation 0.53 J/m², with a bare ionisation energy of 5.18 eV for InGaAs₂ and Ge–Ga nearest across (its joined cell's furthest atom, of Ge, moved 0.92 Å; less sure, for charge in r²SCAN's own bands)"], "bonding": "shortest distance across 2.54 Å (Ge–As, the film's atom first); contacts within 1.17 times their covalent radii and 0.7 Å of both atoms' shortest: Ge–As 2.7 per nm² at 2.54–2.63 Å, Ge–In 1.4 per nm² at 2.63 Å, Te–As 1.4 per nm² at 2.67 Å, Te–In 2.7 per nm² at 2.84–2.89 Å", "structure": {"cell_A": [[4.129, 5.929, 0.0], [-8.257, 5.929, 0.0], [0.0, 0.0, 60.48]], "symbols": "Ga As In As Ga As In As Ga As In As Ga As In As Ga As In As Ga As In As Ga As In As Ga As In As Ga As In As Ga As In As Ga As In As Ga As In As Ga As In As Ga As In As Ga As In As Ga As In As Ga As In As Ga As In As Ge Te Ge Te Ge Te Ge Te Ge Te Ge Te Ge Te Ge Te Ge Te Ge Te Ge Te Ge Te Ge Te Ge Te Ge Te Ge Te Ge Te Ge Te Ge Te Ge Te Ge Te Ge Te Ge Te Ge Te Ge Te Ge Te Ge Te Ge Te Ge Te Ge Te Ge Te Ge Te Ge Te", "substrate_atoms": 72, "positions_from_the_learned_potential_A": [[-2.07, 8.5, 7.65], [-4.13, 7.4, 6.88], [-4.13, 5.96, 9.12], [-2.07, 10.27, 9.31], [-2.06, 8.87, 11.35], [-4.13, 7.49, 11.29], [-4.13, 5.93, 13.39], [-2.06, 10.26, 13.39], [-2.06, 8.89, 15.45], [-4.13, 7.53, 15.45], [-4.13, 5.93, 17.52], [-2.06, 10.26, 17.52], [-2.06, 8.89, 19.58], [-4.13, 7.53, 19.58], [-4.13, 5.93, 21.64], [-2.06, 10.26, 21.64], [-2.06, 8.89, 23.71], [-4.13, 7.53, 23.71], [-4.14, 5.93, 25.78], [-2.09, 10.3, 25.69], [-2.1, 8.87, 27.64], [-4.15, 7.5, 27.9], [-4.06, 5.88, 30.01], [-2.07, 10.25, 29.6], [-6.2, 8.5, 7.65], [-0.0, 1.47, 6.88], [0.0, 0.03, 9.12], [2.06, 4.35, 9.31], [-6.19, 8.87, 11.35], [0.0, 1.56, 11.29], [0.0, 0.0, 13.39], [2.06, 4.33, 13.39], [2.06, 2.96, 15.45], [0.0, 1.6, 15.45], [0.0, 0.0, 17.52], [2.06, 4.33, 17.52], [2.06, 2.96, 19.58], [0.0, 1.6, 19.58], [0.0, 0.0, 21.64], [2.06, 4.33, 21.64], [2.06, 2.96, 23.71], [0.0, 1.6, 23.71], [-0.02, 0.04, 25.82], [2.08, 4.33, 25.79], [2.06, 2.96, 27.84], [-0.03, 1.66, 27.92], [0.07, 0.2, 30.08], [2.1, 4.51, 29.77], [-2.07, 2.57, 7.65], [-0.0, 7.4, 6.88], [0.0, 5.96, 9.12], [-2.07, 4.35, 9.31], [-2.06, 2.94, 11.35], [0.0, 7.49, 11.29], [-0.0, 5.93, 13.39], [-2.06, 4.33, 13.39], [-2.06, 2.96, 15.45], [0.0, 7.53, 15.45], [-0.0, 5.93, 17.52], [-2.06, 4.33, 17.52], [-2.06, 2.96, 19.58], [0.0, 7.53, 19.58], [-0.0, 5.93, 21.64], [-2.06, 4.33, 21.64], [-2.06, 2.96, 23.71], [0.0, 7.53, 23.71], [0.03, 5.94, 25.77], [-2.05, 4.36, 25.78], [-2.06, 3.07, 27.88], [0.01, 7.61, 27.79], [-0.03, 6.03, 29.84], [-1.97, 4.32, 30.03], [-3.74, 10.52, 53.27], [1.56, 3.52, 53.6], [-5.92, 7.57, 51.69], [-3.24, 8.45, 51.43], [-3.75, 10.64, 49.18], [1.59, 3.55, 49.29], [-5.92, 7.74, 47.21], [-3.24, 8.48, 47.21], [-3.85, 10.7, 45.09], [1.57, 3.54, 45.1], [-5.92, 7.74, 42.98], [-3.24, 8.48, 42.98], [-3.85, 10.7, 40.86], [1.57, 3.54, 40.86], [-5.92, 7.74, 38.74], [-3.24, 8.48, 38.74], [-3.87, 10.58, 36.52], [1.56, 3.64, 36.72], [-5.78, 7.76, 34.6], [-3.17, 8.52, 34.68], [-3.44, 10.95, 32.39], [1.6, 3.47, 32.18], [-0.98, 2.61, 53.27], [0.18, 7.47, 53.6], [0.96, 5.59, 51.69], [-0.48, 0.54, 51.43], [-1.0, 2.73, 49.18], [0.21, 7.5, 49.29], [0.96, 5.76, 47.21], [-0.49, 0.57, 47.21], [-1.1, 2.8, 45.09], [0.2, 7.49, 45.1], [0.96, 5.76, 42.98], [-0.49, 0.57, 42.98], [-1.1, 2.8, 40.86], [0.2, 7.49, 40.86], [0.96, 5.76, 38.74], [-0.49, 0.57, 38.74], [-1.09, 2.75, 36.52], [0.23, 7.48, 36.61], [0.96, 5.67, 34.16], [-0.43, 0.52, 34.48], [-1.43, 2.76, 32.03], [-0.08, 7.65, 32.2], [-2.36, 6.57, 53.27], [-5.32, 5.5, 53.6], [-4.55, 3.61, 51.69], [-1.86, 4.49, 51.43], [-2.38, 6.68, 49.18], [-5.29, 5.53, 49.29], [-4.54, 3.79, 47.21], [-1.87, 4.53, 47.21], [-2.48, 6.75, 45.09], [-5.31, 5.52, 45.1], [-4.54, 3.79, 42.98], [-1.87, 4.53, 42.98], [-2.48, 6.75, 40.86], [-5.31, 5.52, 40.86], [-4.54, 3.79, 38.74], [-1.87, 4.53, 38.74], [-2.45, 6.75, 36.64], [-5.31, 5.58, 36.61], [-4.48, 3.76, 34.62], [-1.82, 4.43, 34.35], [-2.75, 8.61, 31.34], [-5.06, 5.78, 32.75]], "relaxed_positions_A": [[-2.07, 8.5, 7.65], [-4.13, 7.4, 6.88], [-4.13, 5.96, 9.12], [-2.07, 10.27, 9.31], [-2.06, 8.87, 11.35], [-4.13, 7.49, 11.29], [-4.13, 5.93, 13.39], [-2.06, 10.26, 13.39], [-2.06, 8.89, 15.45], [-4.13, 7.53, 15.45], [-4.13, 5.93, 17.52], [-2.06, 10.26, 17.52], [-2.06, 8.89, 19.58], [-4.13, 7.53, 19.58], [-4.13, 5.93, 21.64], [-2.06, 10.26, 21.64], [-2.06, 8.89, 23.71], [-4.13, 7.53, 23.71], [-4.15, 5.93, 25.8], [-2.1, 10.28, 25.7], [-2.14, 8.86, 27.67], [-4.18, 7.48, 27.93], [-4.08, 5.82, 30.01], [-2.06, 10.21, 29.63], [-6.2, 8.5, 7.65], [-0.0, 1.47, 6.88], [0.0, 0.03, 9.12], [2.06, 4.35, 9.31], [-6.19, 8.87, 11.35], [0.0, 1.56, 11.29], [0.0, 0.0, 13.39], [2.06, 4.33, 13.39], [2.06, 2.96, 15.45], [0.0, 1.6, 15.45], [0.0, 0.0, 17.52], [2.06, 4.33, 17.52], [2.06, 2.96, 19.58], [0.0, 1.6, 19.58], [0.0, 0.0, 21.64], [2.06, 4.33, 21.64], [2.06, 2.96, 23.71], [0.0, 1.6, 23.71], [-0.03, 0.03, 25.81], [2.07, 4.32, 25.77], [2.04, 2.95, 27.83], [-0.05, 1.65, 27.89], [0.1, 0.16, 30.03], [2.09, 4.53, 29.73], [-2.07, 2.57, 7.65], [-0.0, 7.4, 6.88], [0.0, 5.96, 9.12], [-2.07, 4.35, 9.31], [-2.06, 2.94, 11.35], [0.0, 7.49, 11.29], [0.0, 5.93, 13.39], [-2.06, 4.33, 13.39], [-2.06, 2.96, 15.45], [0.0, 7.53, 15.45], [0.0, 5.93, 17.52], [-2.06, 4.33, 17.52], [-2.06, 2.96, 19.58], [0.0, 7.53, 19.58], [0.0, 5.93, 21.64], [-2.06, 4.33, 21.64], [-2.06, 2.96, 23.71], [0.0, 7.53, 23.71], [0.02, 5.94, 25.78], [-2.06, 4.36, 25.78], [-2.08, 3.07, 27.88], [-0.01, 7.61, 27.79], [-0.04, 6.05, 29.86], [-1.96, 4.3, 30.04], [-3.69, 10.54, 53.25], [1.61, 3.54, 53.58], [-5.87, 7.59, 51.66], [-3.19, 8.47, 51.4], [-3.7, 10.66, 49.16], [1.64, 3.57, 49.26], [-5.87, 7.76, 47.19], [-3.19, 8.5, 47.19], [-3.8, 10.72, 45.07], [1.62, 3.56, 45.07], [-5.87, 7.76, 42.95], [-3.19, 8.5, 42.96], [-3.8, 10.72, 40.83], [1.62, 3.56, 40.84], [-5.87, 7.76, 38.72], [-3.19, 8.5, 38.72], [-3.82, 10.62, 36.54], [1.6, 3.64, 36.69], [-5.78, 7.87, 34.54], [-3.14, 8.52, 34.64], [-3.47, 11.03, 32.41], [1.6, 3.48, 32.13], [-0.93, 2.64, 53.25], [0.23, 7.49, 53.58], [1.01, 5.61, 51.66], [-0.43, 0.56, 51.4], [-0.95, 2.75, 49.16], [0.26, 7.53, 49.26], [1.01, 5.78, 47.19], [-0.44, 0.6, 47.19], [-1.05, 2.82, 45.07], [0.25, 7.51, 45.07], [1.01, 5.78, 42.95], [-0.44, 0.6, 42.96], [-1.05, 2.82, 40.83], [0.25, 7.51, 40.84], [1.01, 5.78, 38.72], [-0.44, 0.6, 38.72], [-1.05, 2.79, 36.57], [0.26, 7.44, 36.52], [0.93, 5.74, 34.17], [-0.42, 0.55, 34.47], [-1.32, 2.74, 32.06], [-0.06, 7.63, 32.21], [-2.31, 6.59, 53.25], [-5.28, 5.52, 53.58], [-4.5, 3.63, 51.66], [-1.81, 4.52, 51.4], [-2.33, 6.71, 49.16], [-5.25, 5.55, 49.26], [-4.49, 3.81, 47.19], [-1.82, 4.55, 47.19], [-2.43, 6.77, 45.07], [-5.26, 5.54, 45.07], [-4.49, 3.81, 42.95], [-1.82, 4.55, 42.96], [-2.43, 6.77, 40.83], [-5.26, 5.54, 40.84], [-4.49, 3.81, 38.72], [-1.82, 4.55, 38.72], [-2.42, 6.77, 36.64], [-5.26, 5.58, 36.58], [-4.45, 3.8, 34.58], [-1.76, 4.41, 34.32], [-2.81, 8.63, 31.47], [-5.03, 5.82, 32.74]], "largest_force_eV_per_A": 0.027}, "notes_on_the_results": {"warnings": ["In r²SCAN's narrower gaps the two crystals' bands overlap, so charge that passes between them may make the offsets too small.", "The joined cell has rearranged, moving an atom of Ge in GeTe by 2.1 Å, and another search could end elsewhere.", "The crystals have begun to react or mix, and the values include that. These atoms have lost at least half of their shortest bonds to their own crystal, and are bonded to the other: 1 Ge of GeTe (from Te to As).", "The comparison with measurements had no search of the whole zone, and took every spin–orbit shift from r²SCAN, so it doesn't test how the edges of GeTe are found here."]}, "run_times": ["structure search with the learned potential PET-MAD and D3 (138 atoms): 375 s on 16 vCPUs (AMD EPYC).", "r²SCAN+rVV10 potentials and edges of a bulk crystal in our DFT code, 2 runs (2 to 4 atoms): 6 to 11 s each on 16 vCPUs (AMD EPYC).", "HSE06 band edges of a bulk crystal in our DFT code, 2 runs (2 to 4 atoms): 7 to 11 s each on 16 vCPUs (AMD EPYC).", "r²SCAN+rVV10 relaxation of a slab in our DFT code, 5 runs (66 to 138 atoms): 86 to 456 s each on 16 vCPUs (AMD EPYC, Intel Xeon).", "r²SCAN+rVV10 single point of a slab in our DFT code, 5 runs (66 to 138 atoms): 47 to 339 s each on 16 vCPUs (AMD EPYC, Intel Xeon).", "HSE06 band edges of InGaAs₂, at listed points and over the zone, in our DFT code (4 atoms): 11 s on 16 vCPUs (Intel Xeon).", "HSE06 band edges of GeTe, at listed points and over the zone, in our DFT code (2 atoms): 11 s on 16 vCPUs (AMD EPYC).", "HSE06 band edges of GeTe over the zone, without and with spin–orbit coupling, each started from r²SCAN, in our DFT code (2 atoms): 110 s on 16 vCPUs (Intel Xeon)."]}